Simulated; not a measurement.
{"property": "nucleation of a metal on a surface: a small cluster, flat against heaped", "metal": "Sn", "atoms": 4, "substrate": "Ti(0001)", "series": ["Sn clusters on Ti(0001), by the number of atoms", "Clusters of 4 atoms on Ti(0001), by the metal", "Clusters of 4 Sn atoms, by the substrate"], "slab": "The slab was cut from the bulk crystal, and its lowest 32 atoms are held. Its cell has 64 atoms.", "method": "Plane-wave PAW DFT, with a dipole correction, a 3×3 k-mesh and 0.15 eV of Gaussian smearing, from which the energies are extrapolated to none. PBEsol (cutoff 420 eV) chose the structures. r²SCAN+rVV10 (450 eV) and RPBE (420 eV) relaxed those again wherever they give a value, with no wider search. Each of these has its own lattice constant, with r²SCAN+rVV10's c/a. In the DFT code each final energy had a search for lower electronic states with collinear spins, which doesn't try every magnetic order. There is no spin–orbit, zero-point or thermal term, and no vibrations were calculated. The free atom is in each method's lowest state, which needn't be the real atom's.", "search": "The learned potentials PET-MAD-S v1.6.0 and PET-OMat-S v1.0.0 (with D3) relaxed 200 random, grown and altered starts, and any that split or came within 4.3 Å of its periodic image was dropped. PBEsol at 420 eV on a 2×2 k-mesh shifted off Γ began to relax 11 of their low structures, and went on with 5, of which 3 had the full settings. A potential also chose some of the relaxations' steps, but every structure here ends on DFT's own forces (at most 0.06 eV/Å, or 0.08 in the other relaxed methods).", "definitions": "A cluster is heaped if an atom sits on top of others, or stands over 1.2 Å above one and clearly further from the slab, so an upright one counts. Any other is called flat, and can be tilted, puckered or even three-dimensional. Either may be a saddle. One under which a bond of the slab has parted counts apart, as reacted. Reactions, alloying and defects weren't searched for. But for their difference, the energies are of the lower of flat and heaped, and a positive binding is a gain.", "known_errors": "This method missed our own marks against measurements. In r²SCAN+rVV10, dimers' binding on metals had a median error of 47% (0.09 eV; always guessing the measured median gives 34%), too strong in 6 of 14, with the right sign in 10 of 11 changes over 0.1 eV. Lone atoms' binding, nearly all on metals, had a median error of 26% (0.53 eV; always guessing the measured median gives 15%), too strong in 21 of 26, with the right sign in 48 of 62 changes over 0.1 eV. Whether the flat cluster of six is the lower gave the observed wetting in 50 of 59 pairs, and wrongly said 'wets' in 9 and 'does not wet' in 0, while guessing that metals alone are wetted gets 50. No nitride, silica or passivated face was among these. A search of twice the effort from another seed, on 25 random pairs of this sort, ended over 0.1 eV lower for 8 of 129 structures and as much higher for 1 (by at most 1.2 eV, or 11% of that one's binding against free atoms). It found 6 forms that the first hadn't, and missed 3. With a denser mesh (and a metal one layer thicker) or a wider sheet, the binding per atom of 12 clusters of four against free atoms moved by at most 0.09 eV (2%). Heaped less flat moved by at most 0.11 eV (10% of its mean size), but for one case whose new search missed the lowest heap, by 2.0 eV.", "doubts": ["Some of these results are doubtful; see the notes after them."], "energies_eV": {"heaped less flat, for the whole cluster (positive if flat is lower)": {"PBEsol": 0.76, "r²SCAN+rVV10": 0.52, "RPBE": 0.57}, "binding per atom, against lone adatoms": {"PBEsol": 0.14, "r²SCAN+rVV10": 0.11, "RPBE": 0.01}, "binding of the last atom, against a lone adatom": {"PBEsol": 0.14, "r²SCAN+rVV10": 0.14, "RPBE": -0.02}, "binding per atom, against free atoms": {"PBEsol": 4.7, "r²SCAN+rVV10": 4.42, "RPBE": 3.8}, "binding against two clusters, of 2 and 2 atoms": {"PBEsol": 0.23, "r²SCAN+rVV10": -0.04, "RPBE": -0.1}}, "agreement_on_the_sign": {"heaped less flat, for the whole cluster (positive if flat is lower)": "all 3 methods agree", "binding per atom, against lone adatoms": "too close to tell, as a value is within 0.04 eV of zero"}, "structures_in_PBEsol": {"surface_cell_ang": [[11.6, 0.0], [5.8, 10.05]], "flat": {"shape": "planar", "raised_atoms": 0, "distances_between_neighbours_ang": [2.95, 3.09, 3.09, 3.31], "each_atom's_nearest_in_the_slab_ang": ["Ti 2.70, Ti 2.95", "Ti 2.83, Ti 2.90, Ti 3.18, Ti 3.21", "Ti 2.70, Ti 3.04", "Ti 2.72, Ti 2.99, Ti 3.11"], "heights_over_the_clean_slab's_highest_atom_but_H_ang": [2.2, 2.31, 2.23, 2.26], "largest_move_of_a_slab_atom_but_H_ang": 0.34, "atoms'_Hirshfeld_moments_muB": [0.0, 0.0, 0.0, 0.0], "moment_of_the_cell_muB": 11.9, "work_function_eV": 4.6, "binding_within_the_cluster_lifted_off_and_frozen_eV": 7.61, "binding_of_that_frozen_cluster_to_the_slab_eV": 11.2, "distance_to_its_periodic_image_ang": 6.2, "atoms_from_its_middle_ang": ["Sn -3.51 -0.10 -0.05", "Sn -0.57 0.02 0.06", "Sn 2.02 1.70 -0.02", "Sn 2.05 -1.62 0.01"], "nearest_slab_atoms_ang": ["Ti -4.85 -0.02 -2.40", "Ti 2.58 2.53 -2.53", "Ti 2.53 -2.56 -2.49", "Ti -1.83 0.04 -2.48", "Ti 1.08 -0.03 -2.33", "Ti 3.81 0.03 -1.96", "Ti -0.31 2.40 -2.03", "Ti -3.27 -2.47 -2.15", "Ti -0.28 -2.44 -2.00", "Ti -3.29 2.35 -2.12"]}, "heaped": {"shape": "three-dimensional", "raised_atoms": 1, "distances_between_neighbours_ang": [2.9, 2.9, 2.9], "each_atom's_nearest_in_the_slab_ang": ["Ti 2.59, Ti 2.96", "Ti 2.59, Ti 2.96", "Ti 2.59, Ti 2.96", "Ti 3.70"], "heights_over_the_clean_slab's_highest_atom_but_H_ang": [2.15, 2.15, 2.15, 3.95], "largest_move_of_a_slab_atom_but_H_ang": 0.36, "atoms'_Hirshfeld_moments_muB": [0.0, 0.0, 0.0, 0.0], "moment_of_the_cell_muB": 12.4, "work_function_eV": 4.31, "binding_within_the_cluster_lifted_off_and_frozen_eV": 7.98, "binding_of_that_frozen_cluster_to_the_slab_eV": 10.07, "distance_to_its_periodic_image_ang": 8.4, "atoms_from_its_middle_ang": ["Sn -2.27 -0.01 -0.45", "Sn 1.14 -1.96 -0.45", "Sn 1.13 1.97 -0.45", "Sn 0.00 0.00 1.35"], "nearest_slab_atoms_ang": ["Ti 1.48 2.56 -2.95", "Ti -2.96 0.00 -2.95", "Ti 1.47 -2.57 -2.95", "Ti 0.00 0.00 -2.35", "Ti -1.37 2.39 -2.41", "Ti -1.39 -2.39 -2.41", "Ti 2.76 -0.01 -2.41"]}}, "lone_adatom": {"binding_against_the_free_atom_eV": {"PBEsol": 4.56, "r²SCAN+rVV10": 4.32, "RPBE": 3.78}, "in_PBEsol": {"each_atom's_nearest_in_the_slab_ang": ["Ti 2.74, Ti 2.80, Ti 2.88"], "heights_over_the_clean_slab's_highest_atom_but_H_ang": [2.18], "largest_move_of_a_slab_atom_but_H_ang": 0.17, "atoms'_Hirshfeld_moments_muB": [0.0], "moment_of_the_cell_muB": 15.2, "work_function_eV": 4.52}}, "free_atom's_unpaired_electrons": {"PBEsol": 2.0, "r²SCAN+rVV10": 2.0, "RPBE": 2.0}, "clean_slab_in_PBEsol": {"work_function_eV": 4.47}, "other_runs": "Those of the lone adatom, the clean slab and the other references are in this pair's record of two atoms, and each smaller cluster's in its own.", "notes_on_the_results": {"doubts": ["The program questioned the state or energy of the lone adatom in PBEsol (unconfirmed_state), the flat cluster of 3 in PBEsol (unconfirmed_state), the flat cluster in PBEsol (unconfirmed_state), the heaped cluster in PBEsol (unconfirmed_state), the clean slab in PBEsol (unconfirmed_state) and the free atom in PBEsol (fractionally_occupied_shell).", "The clean slab is magnetic in PBEsol, r²SCAN+rVV10 and RPBE, which may be an artefact, and the energies there include whatever of that magnetism the metal quenches."]}, "run_times": ["search for a cluster's structures on the learned potential PET-MAD-S v1.6.0 (68 atoms): 393 s on 8 vCPUs (AMD EPYC).", "search for a cluster's structures on the learned potential PET-OMat-S v1.0.0 (68 atoms): 152 s on 8 vCPUs (Intel Xeon).", "PBEsol points of a first look at a cluster (first steps chosen on PET-MAD-S v1.6.0, corrected to them), in the DFT code, 4 runs (68 atoms): 217 to 601 s each on 8 vCPUs (AMD EPYC 9755, Intel Xeon).", "PBEsol points of a first look at a cluster (first steps chosen on PET-OMat-S v1.0.0, corrected to them), in the DFT code, 7 runs (68 atoms): 205 to 465 s each on 8 vCPUs (AMD EPYC, AMD EPYC 9755).", "PBEsol points that relax a cluster (first steps chosen on PET-OMat-S v1.0.0, corrected to them), in the DFT code (68 atoms): 333 s on 8 vCPUs (AMD EPYC).", "PBEsol points that relax a cluster, with the search for lower states (first steps chosen on PET-OMat-S v1.0.0, corrected to them), in the DFT code (68 atoms): 1,816 s on 16 vCPUs (AMD EPYC).", "PBEsol points that relax a cluster, with the search for lower states (first steps chosen on PET-MAD-S v1.6.0, corrected to them), in the DFT code, 2 runs (68 atoms): 1,657 to 3,879 s each on 16 vCPUs (AMD EPYC, Intel Xeon).", "r²SCAN+rVV10 points that relax a cluster, with the search for lower states (first steps chosen on PET-OMat-S v1.0.0, corrected to them), in the DFT code (68 atoms): 768 s on 16 vCPUs (AMD EPYC).", "RPBE points that relax a cluster, with the search for lower states (first steps chosen on PET-OMat-S v1.0.0, corrected to them), in the DFT code (68 atoms): 492 s on 16 vCPUs (AMD EPYC).", "PBEsol single points of a cluster lifted off its slab, with the search for lower states, in the DFT code, 2 runs (4 atoms): 26 to 28 s each on 8 vCPUs (AMD EPYC 9755).", "r²SCAN+rVV10 points that relax a cluster, with the search for lower states (first steps chosen on PET-MAD-S v1.6.0, corrected to them), in the DFT code (68 atoms): 583 s on 16 vCPUs (AMD EPYC).", "RPBE points that relax a cluster, with the search for lower states (first steps chosen on PET-MAD-S v1.6.0, corrected to them), in the DFT code (68 atoms): 545 s on 16 vCPUs (Intel Xeon 6975P-C)."]}